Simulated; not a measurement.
{"film": "amorphous In₂O₃", "defect": "one added F", "series": "Added F atoms in amorphous In₂O₃, from site to site", "method": "Plane-wave PAW DFT in our DFT code, at the one k-point (¼, ¼, ¼) and at the film's own fixed lattice. r²SCAN found the structures, with the middle of a smooth cutoff at 330 eV in the searches and then at 540 eV. HSE06, DD-PBE0 and HISS are single points at those structures, at 510 eV. DD-PBE0 has 1/ε∞ = 0.243 of exact exchange, by the film's calculated ε∞, and HISS is a double range-separated hybrid. An even number of electrons was relaxed without spin, and then tested for a lower magnetic state in r²SCAN, but not in the hybrids. \"HSE06, relaxed\" is no single point, but has each structure converged again in HSE06. At each charge DFT relaxed starting structures about the site. Where a first round of those gave a form of the wanted sort, with an even number of electrons, a learned potential proposed more. The lowest form of that sort was taken, which needn't be the lowest in the cell. Where hops were searched, it then settled, step by step, into any lower minimum that it reaches with its charge kept, either over less than 0.2 eV or, if that minimum is no hop away, by a way no higher than its lowest hop. The film wasn't annealed about it. Only the ion F⁻ was searched, between the film's atoms or in the place of an O that it pushes out. The first starts lay within about 3.5 Å of the chosen O, and were followed wherever they relaxed to. A hop moves the defect by over 1.5 Å, or changes which anions are bonded to each other. It keeps its charge all the way, and in r²SCAN has a barrier back of at least 0.15 eV. Ways on which the charge leaves for a band weren't aimed at, and don't count. A move of under 2.5 Å counts only if the ion both loses a metal and gains one. Changing places with an O was hardly searched. A hop may only cross the void that it's in, and leaving that can take several times as much, so the lowest doesn't show how mobile it is. A hop's barrier is r²SCAN's highest saddle over the start, with no zero-point energy or correction for images. Where it has several, those within 0.1 eV of that one were tested too, and some lower ones, as where its prefactor is large. Its rate adds the waiting time over any of them that lengthens the wait by a quarter or more in some method. An untested one may still be the slowest. A rate is along that one way, and counts no time in any minimum but the start. A hop's end may fall further. A single hop may be undone, so these aren't the activation energies of diffusion. Climbing-image nudged elastic bands (NEBs) ran towards the likeliest neighbouring minima. A saddle was sought at each hump, and any that converged was relaxed down both sides, until saddles, or NEBs with no hump, joined the two ends, or a few rounds had run. The lowest hops found are given, with each sort of end in turn. Rates are from harmonic transition-state theory with quantum modes and no thermal expansion, times Skodje and Truhlar's tunnelling factor for a parabolic barrier. A prefactor is one saddle's rate divided by exp(−barrier/kT), so it includes the zero-point energy, which the barrier leaves out. Every method's rate has r²SCAN's prefactor, in which any other mode within 15 cm⁻¹ of zero counts as 15. The modes are the whole cell's, at the lower cutoff. Structures and charges are r²SCAN's. A way that was still unjoined after a few rounds of NEBs was dropped, unless those put it under every joined hop, in which case more were run. In, Ga and Zn count as bonded to O, F or N within 2.65, 2.35 and 2.5 Å, and to Cl within 0.35 more. Two anions are bonded within 2.1 Å, or 2.3 with Cl. A metal's count of O leaves out an added O₂. Its bond to O is broken or made if it passes that length by 0.15 Å on both sides.", "film's_making": "The film is modelled by 7 cubic, periodic and stoichiometric cells of 180 atoms, with no surface and no hydrogen of their own. A learned potential cooled each from a melt, at 30 K/ps from 1,900 to 700 K, at no pressure. Most compositions were cooled more slowly, but those like this one then tend to crystallise. 5 more of this film's cells were dropped for beginning to crystallise. r²SCAN relaxed the cells to zero pressure, though a cube keeps a shear stress of about 1 GPa, and aged them: it put a vacancy (neutral, and +2) or a proton at each O, or a hydride beside each metal atom, relaxed, undid that and relaxed again, and kept any form that was over 0.04 eV lower with no O–O or metal–metal bond. A wider search can still find lower ones. A sputtered or ALD film isn't made so, and its structure may differ.", "known_errors": "At 14 sites of seven such defects in two compositions, r²SCAN's search was repeated with about twice the starts and paths. Two, of F and Cl in an O's place, found lower starts and hadn't ended. Of the others' 14 lowest barriers, eight stayed within 0.05 eV, and six fell, by 3 to 23%, so a lower hop is often missed. Converged again in cells four times as large, in r²SCAN at the lower cutoff, 13 barriers moved by 0.06 eV (root mean square; 4% of their mean), and one of them by about 20%. Another, which moves 26 atoms, didn't converge there. At the same structures, 94 r²SCAN barriers, none of them O₂'s, differed in VASP by 0.05 eV (root mean square; 4% of their mean), and the oxide ion's by 9%. Against the RPA at the same structures, 131 barriers of F, Cl, N₂ and the oxide ion differed by 8% in r²SCAN, 4% in HSE06, 5% in DD-PBE0 and 14% in HISS (root mean squares, over their mean of 1.3 eV). These defects' prefactors weren't tested, and nor was the harmonic approximation.", "lab_check": "We know of no measured barrier or rate that is surely this defect's, so these values are unchecked.", "cell": {"atoms": "In72 O108", "side_Å": 13.55, "film's_density_g/cm³": 6.77}, "site": "cell 2, site 78, an O that was chosen at random, apart from its cell's others, though its defect then led to a lower form of the cell", "charges": [{"charge": "−1", "start": {"it_is": "a fluoride ion", "its_anions": [{"atom": "F", "its_metals_(and_how_many_O_each_has)": "In at 2.13 Å (4 O), In at 2.24 Å (5 O), In at 2.63 Å (5 O)", "Bader_charge_e": -0.8}]}, "search": "21 relaxations at neighbouring places, 31 NEBs and 34 saddles, some of which may be the same", "hops": [{"hop": "F moves to another place", "its_move_Å": 3.93, "its_metals": {"kept": "none", "lost": "In3", "gained": "In2"}, "saddles_on_the_way": 1, "film's_change": {"furthest_move": "F by 3.93 Å", "move_over_0.5_Å": "1 F"}, "saddle": {"its_unstable_mode_moves_most": "F", "its_anions": [{"atom": "F", "its_metals_(and_how_many_O_each_has)": "In at 2.18 Å (4 O), In at 2.23 Å (4 O)", "Bader_charge_e": -0.82}], "atoms_within_3.5_Å_of_the_moving_F_xyz": "F 0.00 0.00 0.00; In -0.58 0.65 2.00; In 0.90 0.55 -1.97; O 1.15 -0.74 2.20; O -1.11 0.87 -2.19; O 2.53 -0.07 -0.83; O -1.51 -1.24 1.90; In 0.13 -2.46 1.25; In 2.69 0.16 1.19; O -1.43 2.36 1.28; O 1.65 -2.79 -0.27; In -2.23 -0.91 -2.19", "imaginary_wavenumber_cm⁻¹": 82}, "end": {"it_is": "a fluoride ion", "its_anions": [{"atom": "F", "its_metals_(and_how_many_O_each_has)": "In at 2.19 Å (5 O), In at 2.19 Å (5 O)", "Bader_charge_e": -0.8}]}, "end_over_the_start_eV": {"r²SCAN": 0.42, "HSE06": 0.42, "DD-PBE0": 0.42, "HISS": 0.47, "HSE06, relaxed": 0.42}, "barrier_eV": {"r²SCAN": 1.11, "HSE06": 1.08, "DD-PBE0": 1.09, "HISS": 1.1, "HSE06, relaxed": 1.1}, "barrier's_range_across_methods": {"eV": 0.03, "percent_of_their_mean": 2}, "zero-point_change_eV": 0.01, "rates": {"100 °C": {"prefactor_THz": 0.6, "log10_of_the_rate_per_second": {"r²SCAN": -3.2, "HSE06": -2.9, "DD-PBE0": -2.9, "HISS": -3.1, "HSE06, relaxed": -3.0}, "range_in_decades": 0.3}, "250 °C": {"prefactor_THz": 0.65, "log10_of_the_rate_per_second": {"r²SCAN": 1.1, "HSE06": 1.4, "DD-PBE0": 1.3, "HISS": 1.2, "HSE06, relaxed": 1.2}, "range_in_decades": 0.2}, "400 °C": {"prefactor_THz": 0.67, "log10_of_the_rate_per_second": {"r²SCAN": 3.5, "HSE06": 3.7, "DD-PBE0": 3.7, "HISS": 3.6, "HSE06, relaxed": 3.6}, "range_in_decades": 0.2}}}, {"hop": "F moves to another place", "its_move_Å": 2.28, "its_metals": {"kept": "none", "lost": "In3", "gained": "In2"}, "saddles_on_the_way": 1, "film's_change": {"furthest_move": "F by 2.28 Å", "move_over_0.5_Å": "1 F and 1 O", "bonds_broken": "1 In–O", "bonds_made": "1 In–O"}, "saddle": {"its_unstable_mode_moves_most": "F", "its_anions": [{"atom": "F", "its_metals_(and_how_many_O_each_has)": "In at 2.19 Å (4 O), In at 2.20 Å (4 O)", "Bader_charge_e": -0.81}], "atoms_within_3.5_Å_of_the_moving_F_xyz": "F 0.00 0.00 0.00; In 1.07 -1.01 -1.62; In -0.50 -0.62 2.05; O -1.52 1.12 1.82; O -0.10 -2.61 -0.89; O 1.76 0.94 -1.93; In -2.31 1.05 -1.36; O -0.88 2.52 -1.69; O 1.17 -1.94 2.21; O 2.75 -1.50 -0.53; In 2.55 2.07 -0.41; O -1.40 -2.49 1.90; In 2.90 -1.18 1.47", "imaginary_wavenumber_cm⁻¹": 100}, "end": {"it_is": "a fluoride ion", "its_anions": [{"atom": "F", "its_metals_(and_how_many_O_each_has)": "In at 2.14 Å (4 O), In at 2.17 Å (4 O)", "Bader_charge_e": -0.8}]}, "end_over_the_start_eV": {"r²SCAN": 1.04, "HSE06": 1.14, "DD-PBE0": 1.14, "HISS": 1.3}, "barrier_eV": {"r²SCAN": 1.21, "HSE06": 1.33, "DD-PBE0": 1.33, "HISS": 1.52, "HSE06, relaxed": 1.33}, "barrier's_range_across_methods": {"eV": 0.31, "percent_of_their_mean": 23}, "zero-point_change_eV": -0.04, "rates": {"100 °C": {"prefactor_THz": 23.0, "log10_of_the_rate_per_second": {"r²SCAN": -3.0, "HSE06": -4.6, "DD-PBE0": -4.5, "HISS": -7.1, "HSE06, relaxed": -4.6}, "range_in_decades": 4.1}, "250 °C": {"prefactor_THz": 21.0, "log10_of_the_rate_per_second": {"r²SCAN": 1.7, "HSE06": 0.5, "DD-PBE0": 0.6, "HISS": -1.3, "HSE06, relaxed": 0.5}, "range_in_decades": 2.9}, "400 °C": {"prefactor_THz": 20.0, "log10_of_the_rate_per_second": {"r²SCAN": 4.2, "HSE06": 3.4, "DD-PBE0": 3.4, "HISS": 2.0, "HSE06, relaxed": 3.4}, "range_in_decades": 2.3}}, "notes": ["At the end, relaxing in HSE06 led to another structure, with a move of 1.7 Å, so that has no value."]}], "barriers_of_the_other_hops_that_were_found,_in_r²SCAN_at_the_lower_cutoff_eV": [1.91, 2.08, 2.18, 2.56]}], "note_on_the_runs": "A run of rough relaxations has up to four, with the time of all and the steps of the longest.", "run_times": ["rough r²SCAN relaxations of a search, in our DFT code, 6 runs (181 atoms): 218 to 1,511 s each on 4 vCPUs (AMD EPYC, Intel Xeon).", "rough r²SCAN bands, with their saddles and descents, in our DFT code, 31 runs (181 atoms): 320 to 10,671 s each on 4 vCPUs (AMD EPYC, AMD EPYC 9755, Intel Xeon).", "r²SCAN saddle search and single point, in our DFT code, 2 runs (181 atoms): 325 to 386 s each on 8 vCPUs (AMD EPYC 9755).", "single points in HSE06, DD-PBE0, HISS, with the search for lower states, in our DFT code, 4 runs (181 atoms): 39 to 57 s each on one H100.", "HSE06 saddle search and single point, in our DFT code, 2 runs (181 atoms): 31 s each on one H100.", "r²SCAN relaxation and single point, in our DFT code, 2 runs (181 atoms): 319 to 349 s each on 8 vCPUs (AMD EPYC 9755, Intel Xeon).", "HSE06 relaxation and single point, in our DFT code, 2 runs (181 atoms): 22 to 25 s each on one H100.", "the whole cell's rough r²SCAN force constants, by finite differences, in our DFT code, 3 runs (181 atoms): 229 to 261 s each on one H100."]}